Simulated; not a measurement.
{"formula": "ZnMn3Cr8S16", "space_group": "R3m", "property": "Bader charges", "method": {"name": "r²SCAN, with Bader's analysis of the density", "program": "our DFT code", "known_error": "In our tests on over 100 crystals, our DFT code's and VASP's mean charges of an element differed by 0.01 e in the median, and by about 0.3 e at most, in perchlorates, where our DFT code's match a calculation with all the electrons."}, "notes": ["Sites are numbered by element in the order of the structure's list, and are given only where an element's atoms differ by 0.05 e or more.", "A Bader charge is not an oxidation state: in a salt it's usually smaller, and in an alloy it also counts how the atoms share the space.", "Our own script averages the atoms' charges, and gives any maximum of the density on a bond between two like atoms of a non-metal or metalloid to those atoms.", "The remaining notes are on the crystal's structure and ground state.", "r²SCAN can choose the wrong magnetic order, or give one to a crystal that really has none."], "caution": "The crystal's structure or ground state is in some doubt; see the notes after the results.", "values": {"mean_charges_e": {"Zn": 0.98, "Mn": 1.24, "Cr": 1.43, "S": -1.01}, "charges_of_unlike_sites_e": {"S1": -1.03, "S2": -1.02, "S3": -1.02, "S4": -0.96, "S5": -1.02, "S6": -1.03, "S7": -0.96, "S8": -1.02}, "mean_basin_volumes_Å3": {"Zn": 13.7, "Mn": 13.9, "Cr": 9.7, "S": 23.7}}, "structure": {"cell": {"a": 7.123, "c": 34.903}, "sites": [["Zn", "3a", 0, 0, 0], ["Mn", "3a", 0, 0, 0.125], ["Mn", "3a", 0, 0, 0.4997], ["Mn", "3a", 0, 0, 0.6249], ["Cr", "3a", 0, 0, 0.3123], ["Cr", "3a", 0, 0, 0.8121], ["Cr", "9b", 0.167, 0.833, 0.8963], ["Cr", "9b", 0.1675, 0.8325, 0.3953], ["S", "3a", 0, 0, 0.1932], ["S", "3a", 0, 0, 0.4315], ["S", "3a", 0, 0, 0.6927], ["S", "3a", 0, 0, 0.9328], ["S", "9b", 0.1518, 0.8482, 0.2692], ["S", "9b", 0.1519, 0.8481, 0.7687], ["S", "9b", 0.1798, 0.8202, 0.0222], ["S", "9b", 0.1816, 0.8184, 0.5228]], "relaxed_in": "r²SCAN", "starting_structure": "a guess, made by putting other elements into another crystal's structure, and relaxing or resizing it with learned potentials"}, "ground_state": {"method": "r²SCAN", "program": "our DFT code", "energy_above_hull_meV_per_atom": 1, "magnetic_order": "ferrimagnetic", "kind_of_order_is_decided_in_this_method": false}, "notes_on_the_results": {"notes": ["The remaining notes are on the crystal's structure and ground state.", "The magnetic order is undecided, since the lowest states are too close to rank with confidence.", "The gap depends on the order: in r²SCAN and on the same k-points, another state, with opposed spins and no net moment, has a gap that is 0.24 eV wider.", "Without a U, the gap in r²SCAN of a compound with moments on an open d shell can be several times too narrow."]}, "run_times": {"this_property": ["Our DFT code, r²SCAN single point with Bader charges (28 atoms, 98 k-points, spin-polarised): 1.8 min on 16 vCPUs (AMD EPYC)."]}}